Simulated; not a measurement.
{"material": "amorphous Ge₂₁Ga₇S₄₂.₅Te₂₉.₅", "family": "chalcogenide glasses", "design": {"Ge": 21, "As": 0, "Sb": 0, "Si": 0, "Ga": 7, "chalcogens": {"S": 59, "Te": 41}}, "nominal_atomic_percent": {"Ge": 21, "Ga": 7, "S": 42.48, "Te": 29.52}, "method": "One small cell of this glass, which a learned potential quenched from the melt. r²SCAN-D3 in the DFT code relaxed the atoms without spin, in a cell whose volume the potential had set, and HSE06 was run on the result. A gap lies between a cell's highest filled and lowest empty levels at Γ. The gap without tail states leaves about four orbitals per hundred atoms out of each band. The formation energy is from the elements' crystals, with no correction. The quench is many orders of magnitude faster than any real melt's, and the glass has no hydrogen or pores, so a deposited film may be denser or lighter. This composition may crystallise or unmix when it is really melted. In tests r²SCAN-D3 lowered the potential's resting cells by 20 to 75 meV/atom, so the potential's structures are approximate.", "check_against_measurements": "None of these values has been checked against measurements.", "atoms_in_the_cell": {"Ga": 6, "Ge": 17, "S": 34, "Te": 24}, "shows_crystalline_order": false, "formation_energy_ev_per_atom": -0.233, "r2scan_gap_ev": 0.446, "r2scan_gap_without_tail_states_ev": 1.448, "hse06_gap_ev": 0.653, "hse06_gap_without_tail_states_ev": 1.89, "relaxation": {"converged": true, "steps": 22, "energy_change_ev": -3.003, "largest_force_left_ev_per_angstrom": 0.029}, "structure_from_the_learned_potential": {"cubic_cell_side_angstrom": 13.461, "positions_angstrom": {"Ga": [[5.386, 10.263, 1.762], [10.681, 12.851, 10.965], [4.672, 1.89, 11.152], [7.68, 3.596, 9.154], [0.911, 12.71, 9.863], [3.824, 12.98, 3.238]], "Ge": [[6.86, 5.034, 12.902], [2.415, 2.114, 8.511], [11.168, 5.174, 8.715], [10.446, 1.158, 3.912], [9.458, 3.632, 6.234], [6.975, 7.166, 0.909], [8.125, 11.931, 2.882], [10.134, 6.995, 6.096], [10.948, 3.862, 11.616], [4.597, 4.397, 7.364], [11.935, 13.326, 0.823], [8.099, 1.641, 12.895], [2.287, 12.777, 6.492], [8.313, 8.713, 3.668], [0.38, 13.357, 3.761], [6.189, 0.24, 0.46], [12.071, 1.247, 8.611]], "S": [[11.234, 11.799, 12.866], [5.973, 5.053, 8.957], [0.825, 1.587, 9.998], [1.662, 1.466, 6.52], [11.31, 7.278, 7.986], [4.219, 12.422, 5.451], [11.587, 3.874, 6.917], [9.044, 8.921, 5.781], [4.314, 1.141, 9.024], [9.308, 4.977, 10.023], [12.148, 12.306, 9.224], [8.471, 2.189, 7.588], [0.662, 11.786, 5.324], [9.276, 3.055, 4.093], [6.561, 10.19, 3.799], [1.302, 12.274, 12.07], [12.904, 11.967, 2.286], [4.975, 8.125, 1.123], [2.121, 1.02, 3.032], [2.383, 11.749, 8.451], [10.68, 1.633, 10.512], [10.127, 0.869, 1.693], [7.749, 6.672, 3.005], [3.521, 3.763, 11.709], [6.908, 11.487, 0.466], [12.659, 4.673, 10.251], [4.368, 0.194, 12.636], [12.552, 1.597, 4.479], [5.755, 0.721, 2.617], [2.549, 4.329, 8.3], [6.972, 2.217, 10.907], [8.185, 3.608, 0.632], [3.399, 11.262, 1.87], [8.417, 5.587, 6.359]], "Te": [[8.205, 11.924, 10.808], [8.785, 8.757, 13.135], [4.527, 4.119, 0.415], [4.612, 6.077, 5.335], [5.279, 3.75, 3.732], [3.228, 8.51, 6.071], [11.697, 6.394, 4.087], [1.271, 5.149, 1.937], [12.892, 8.856, 4.333], [12.91, 8.287, 13.322], [10.021, 9.979, 2.149], [5.473, 7.923, 10.815], [2.085, 10.031, 11.939], [12.428, 3.764, 1.284], [2.073, 8.472, 3.57], [5.305, 2.255, 6.043], [7.627, 12.49, 8.208], [0.14, 1.63, 13.409], [7.195, 8.378, 8.698], [4.778, 10.543, 11.352], [5.804, 10.472, 7.624], [1.443, 6.425, 12.953], [9.505, 12.646, 5.218], [10.647, 6.649, 0.149]]}}, "structure_relaxed_by_dft": {"cubic_cell_side_angstrom": 13.461, "positions_angstrom": {"Ga": [[5.438, 10.263, 1.684], [10.866, 12.708, 10.672], [4.676, 1.88, 11.188], [7.592, 3.395, 9.304], [0.956, 12.613, 9.653], [3.934, 12.933, 3.155]], "Ge": [[6.678, 4.935, 12.915], [2.476, 2.146, 8.367], [11.064, 5.123, 8.881], [10.544, 1.193, 3.876], [9.29, 3.6, 6.288], [6.942, 6.916, 1.082], [7.983, 12.132, 2.748], [10.103, 6.994, 6.218], [11.005, 3.246, 11.467], [4.687, 4.487, 7.563], [11.961, 0.001, 0.71], [8.399, 1.679, 12.862], [2.394, 12.854, 6.315], [8.268, 8.803, 3.772], [0.477, 0.05, 3.598], [6.358, 0.276, 0.357], [12.206, 0.882, 8.078]], "S": [[11.278, 11.928, 12.753], [5.894, 4.89, 9.348], [0.701, 1.482, 9.61], [2.026, 1.601, 6.295], [11.098, 7.254, 8.227], [4.308, 12.394, 5.358], [11.351, 3.735, 7.141], [8.985, 8.943, 5.899], [4.364, 1.25, 9.008], [9.27, 4.695, 10.181], [12.29, 12.014, 8.976], [7.964, 2.218, 7.394], [0.588, 12.06, 5.275], [9.42, 3.143, 4.121], [6.589, 10.343, 3.786], [1.378, 12.073, 11.79], [12.977, 12.118, 2.15], [5.067, 8.156, 0.981], [2.304, 1.06, 2.923], [2.439, 11.728, 8.217], [10.657, 1.368, 9.859], [10.099, 0.875, 1.67], [7.616, 6.768, 3.247], [3.437, 3.659, 11.733], [7.008, 11.444, 0.408], [12.615, 4.582, 10.315], [4.404, 0.179, 12.704], [12.66, 1.803, 4.193], [6.008, 0.453, 2.638], [2.53, 4.378, 8.2], [6.997, 1.903, 10.933], [8.151, 3.628, 0.627], [3.454, 11.189, 1.844], [8.357, 5.601, 6.447]], "Te": [[8.657, 11.305, 10.533], [8.907, 8.513, 13.412], [4.271, 4.174, 0.496], [4.947, 6.73, 6.097], [3.77, 4.925, 4.182], [2.935, 8.464, 6.831], [11.665, 6.335, 4.271], [0.831, 5.189, 2.312], [12.829, 8.841, 4.436], [12.851, 8.133, 13.321], [10.035, 9.811, 2.144], [5.641, 8.11, 11.285], [2.54, 10.013, 11.495], [12.166, 3.885, 1.12], [2.029, 8.575, 4.21], [5.512, 3.176, 5.47], [7.877, 12.333, 8.158], [0.033, 1.839, 13.176], [6.667, 8.094, 8.641], [5.166, 10.89, 11.426], [5.786, 10.575, 7.838], [1.657, 6.545, 0.092], [9.5, 12.67, 5.115], [10.753, 6.256, 13.456]]}}, "run_times": ["a learned potential's quench at 0.5 K/ps in LAMMPS, 4 melts to a run, 4 runs (400 atoms): 6,420 to 6,956 s each on 4 vCPUs (AMD EPYC).", "a learned potential's quench of 6 small cells in LAMMPS (81 atoms): 417 s on 4 vCPUs (AMD EPYC).", "r²SCAN-D3 relaxation, 6 runs (79 to 82 atoms): 131 to 433 s each on 16 vCPUs (AMD EPYC, Intel Xeon).", "r²SCAN-D3 single point, 6 runs (79 to 82 atoms): 12 to 23 s each on 16 vCPUs (AMD EPYC, Intel Xeon).", "HSE06 single point, 6 runs (79 to 82 atoms): 20 to 49 s each on 16 vCPUs (AMD EPYC, Intel Xeon)."]}